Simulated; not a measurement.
{"series": "Adsorption of the hydrides of Si, P, S and Cl on fluorinated monoclinic HfO₂(001), with 7.6 bridging F per nm², beyond DFT", "what_changes": "the element", "about": "These values are gathered from the members' own records, and the series may have further members that aren't given here. A pair of members is compared in the methods that have both. The methods disagree on it if two put it in opposite orders, each by more than any stated margin, and it's otherwise too close to tell if one is within that margin. Signs are counted likewise. A percentage is null where the mean size is within the margin. Agreement between methods doesn't show that they're right.", "quantities": [{"quantity": "adsorption energy, in eV", "methods_and_checks": ["Plane-wave PAW DFT, with one adsorbate in a periodic slab's cell. A learned potential proposed the poses, r²SCAN+rVV10 relaxed the best, and the other functionals took its lowest structure, which they relaxed again on metals and left as it was elsewhere, so another form may be lower in them. Each value is for the lowest structure found in which the adsorbate stays whole, counted from the clean slab and the free adsorbate, and is negative for binding. A member that reacted in every start, or in effect in its lowest structure, is missing. Reactions weren't searched for and no barrier was calculated, so a member with no remark on a lower product may be only metastable too. Members can also differ in their cell, as each one's coverage shows, and unlike surfaces in their slab's thickness and in how fully they're ended. The methods beyond DFT are single points on r²SCAN+rVV10's structures. The RPA takes the whole slab and PBEsol's orbitals, and rSE adds renormalised single excitations. A CCSD(T)-corrected value is RPA+rSE's on the slab, or failing that r²SCAN+rVV10's, plus CCSD(T)'s difference from it on a capped cluster."], "members": [{"member": "SiH4", "note": "0.9 per nm²; H bonded to the surface's Hf at 2.27 Å; counted from a metastable form of the clean slab; in r²SCAN+rVV10 its class is unchecked against measurements; in RPA+rSE its class is unchecked against measurements", "RPA+rSE": -0.46, "RPA": -0.33, "r²SCAN+rVV10": -0.45, "rev-vdW-DF2": -0.36, "RPBE-D3": -0.33, "HSE06-D3": -0.49, "ωB97M-V": -0.47}, {"member": "H2S", "note": "0.9 per nm²; S bonded to the surface's Hf at 2.79 Å, hydrogen-bonded; counted from a metastable form of the clean slab; in r²SCAN+rVV10 its class is unchecked against measurements; in RPA+rSE its class is unchecked against measurements", "RPA+rSE": -0.93, "RPA": -0.8, "r²SCAN+rVV10": -0.93, "rev-vdW-DF2": -0.82, "RPBE-D3": -0.74, "HSE06-D3": -0.95, "ωB97M-V": -0.9}], "agreement": {"margin": 0.05, "all methods": {"on_each_member's_sign": {"agree": 2, "disagree": 0}, "on_each_pair's_order": {"agree": 1, "disagree": 0}}, "RPA against RPA+rSE": {"on_each_member's_sign": {"agree": 2, "disagree": 0}, "on_each_pair's_order": {"agree": 1, "disagree": 0}, "mean_difference": 0.13, "mean_absolute_difference_as_percent_of_the_mean_size": 18.7, "mean_absolute_difference_in_changes_between_members_as_percent_of_their_mean_size": 0.0}, "r²SCAN+rVV10 against RPA+rSE": {"on_each_member's_sign": {"agree": 2, "disagree": 0}, "on_each_pair's_order": {"agree": 1, "disagree": 0}, "mean_difference": 0.005, "mean_absolute_difference_as_percent_of_the_mean_size": 0.7, "mean_absolute_difference_in_changes_between_members_as_percent_of_their_mean_size": 2.1}, "rev-vdW-DF2 against RPA+rSE": {"on_each_member's_sign": {"agree": 2, "disagree": 0}, "on_each_pair's_order": {"agree": 1, "disagree": 0}, "mean_difference": 0.105, "mean_absolute_difference_as_percent_of_the_mean_size": 15.1, "mean_absolute_difference_in_changes_between_members_as_percent_of_their_mean_size": 2.1}, "RPBE-D3 against RPA+rSE": {"on_each_member's_sign": {"agree": 2, "disagree": 0}, "on_each_pair's_order": {"agree": 1, "disagree": 0}, "mean_difference": 0.16, "mean_absolute_difference_as_percent_of_the_mean_size": 23.0, "mean_absolute_difference_in_changes_between_members_as_percent_of_their_mean_size": 12.8}, "HSE06-D3 against RPA+rSE": {"on_each_member's_sign": {"agree": 2, "disagree": 0}, "on_each_pair's_order": {"agree": 1, "disagree": 0}, "mean_difference": -0.025, "mean_absolute_difference_as_percent_of_the_mean_size": 3.6, "mean_absolute_difference_in_changes_between_members_as_percent_of_their_mean_size": 2.1}, "ωB97M-V against RPA+rSE": {"on_each_member's_sign": {"agree": 2, "disagree": 0}, "on_each_pair's_order": {"agree": 1, "disagree": 0}, "mean_difference": 0.01, "mean_absolute_difference_as_percent_of_the_mean_size": 2.9, "mean_absolute_difference_in_changes_between_members_as_percent_of_their_mean_size": 8.5}}}]}